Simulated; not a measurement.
{"formula": "Ba2BiO4", "space_group": "P1", "property": "surface energy and band edges", "of": {"face": "(1 0 0)", "terminations": ["half a plane of BiO, with O at 0.11 Å beneath it as cut", "half a plane of BiO, with Ba at 0.55 Å beneath it as cut"]}, "method": {"name": "r²SCAN on a slab", "program": "dft"}, "notes": ["The cut leaves half of one plane on each side, and a face that ends in a whole plane can have very different values.", "The slab's two sides differ, so its energy and stress are their means, and any pair of numbers is in the order of the terminations.", "The slab is bare and stoichiometric. A learned potential (PET-OMat) chose its cut.", "The values leave out spin–orbit coupling."], "caution": "Some of these results are doubtful; see the notes after them.", "values": {"mean_surface_energy_J_per_m2": null, "ionisation_energy_eV": null, "electron_affinity_eV": null}, "structure": {"cell": {"a": 6.223, "b": 6.202, "c": 14.113, "alpha": 102.58, "beta": 102.72, "gamma": 90.15}, "sites": [["Ba", "1a", 0, 0, 0], ["Ba", "1a", 0.0765, 0.5949, 0.2049], ["Ba", "1a", 0.2571, 0.7192, 0.4988], ["Ba", "1a", 0.3608, 0.33, 0.7046], ["Ba", "1a", 0.4715, 0.4784, 0.9981], ["Ba", "1a", 0.6008, 0.0655, 0.2035], ["Ba", "1a", 0.7262, 0.2461, 0.4979], ["Ba", "1a", 0.8286, 0.8477, 0.7054], ["Bi", "1a", 0.1631, 0.1576, 0.3516], ["Bi", "1a", 0.413, 0.9102, 0.8515], ["Bi", "1a", 0.6667, 0.6575, 0.3515], ["Bi", "1a", 0.916, 0.408, 0.8518], ["O", "1a", 0.0535, 0.4441, 0.023], ["O", "1a", 0.0491, 0.0437, 0.1922], ["O", "1a", 0.1678, 0.1463, 0.8376], ["O", "1a", 0.1688, 0.6629, 0.84], ["O", "1a", 0.2688, 0.275, 0.5112], ["O", "1a", 0.3658, 0.8406, 0.6916], ["O", "1a", 0.3941, 0.3863, 0.3307], ["O", "1a", 0.4061, 0.9184, 0.3534], ["O", "1a", 0.4531, -0.003, 0.0111], ["O", "1a", 0.63, 0.6256, 0.1806], ["O", "1a", 0.6601, 0.1586, 0.8648], ["O", "1a", 0.6593, 0.6765, 0.8617], ["O", "1a", 0.7124, 0.6956, 0.5205], ["O", "1a", 0.7844, 0.2838, 0.683], ["O", "1a", 0.9218, 0.398, 0.3492], ["O", "1a", 0.9362, 0.9281, 0.3752]], "relaxed_in": "r²SCAN", "starting_structure": "a guess, made by putting other elements into another crystal's structure, and relaxing or resizing it with learned potentials", "slab": {"atoms": 168, "thickness_A": 18.2, "surface_cell": {"a": 12.4, "b": 14.11, "gamma": 102.6}}}, "ground_state": {"method": "r²SCAN", "program": "dft", "energy_above_hull_meV_per_atom": 0, "magnetic_order": "none"}, "notes_on_the_results": {"notes": ["As cut, the slab seems to have an electric field inside, from a polar cut or from charge that passes between its sides, and it wasn't relaxed. Another termination of this face needn't have one. Such a field tilts a slab's levels, and makes its energy depend on its thickness. So its figures are unreliable, and none is given as a value.", "The cut breaks 12.9 Ba–O (2.74 to 3.34 Å) and 5.9 Bi–O (2.12 to 2.34 Å) bonds per nm², besides 5.9 Ba–O (3.39 to 3.57 Å) contacts, for the two new faces together.", "The remaining notes are on the crystal's structure and ground state.", "In r²SCAN, a gap as narrow as this crystal's is often half the real one, or less."], "on_the_method": {"known_error": "None applies, since it gives no value."}}, "run_times": {"this_property": ["The learned potential PET-OMat, first guess at the structure, which DFT may not use (28 atoms): 10 s on 4 vCPUs (AMD EPYC).", "The learned potential PET-OMat, screening and relaxations of candidate slabs, 4 runs (at most 128 atoms): from 2.2 min (1 face) to 12 min (16 faces) on 16 vCPUs (AMD EPYC), summing to 24 min.", "r²SCAN single point, 29 runs: from 30 s (28 atoms, 25 k-points, cell with vacuum) to 30 min (168 atoms, 20 k-points, cell with vacuum) on 16 vCPUs, summing to 3.7 h.", "r²SCAN single point (28 atoms, 9 k-points, cell with vacuum): 43 s on 4 vCPUs (AMD EPYC).", "r²SCAN relaxation in a fixed cell, 11 runs (cell with vacuum): from 55 s (28 atoms, 16 k-points, 8 steps) to 21 min (168 atoms, 9 k-points, 14 steps) on 16 vCPUs (AMD EPYC), summing to 85 min.", "r²SCAN single point with band energies, 6 runs: from 22 s (28 atoms, 36 k-points, bands at 1 k-point) to 22 min (168 atoms, 20 k-points, bands at 14 k-points, cell with vacuum) on 16 vCPUs (AMD EPYC), summing to 66 min.", "HSE06 single point with band energies (28 atoms, 32 k-points, bands at 4 k-points): 93 s on 32 vCPUs (AMD EPYC).", "HSE06 single point (28 atoms, 9 k-points, cell with vacuum): 12 min on 16 vCPUs (AMD EPYC).", "HSE06 single point (112 atoms, 4 k-points, cell with vacuum): 2.0 h on 32 vCPUs (AMD EPYC).", "Together these used 174 vCPU-hours.", "These runs were for 7 cuts of its faces together."]}}